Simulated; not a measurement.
{"film": "amorphous In–Ga oxide (In:Ga = 2:1)", "defect": "one added O", "series": "Added O atoms in amorphous In–Ga oxide (In:Ga = 2:1), from site to site", "method": "Plane-wave PAW DFT in our DFT code, at the one k-point (¼, ¼, ¼) and at the film's own fixed lattice. r²SCAN found the structures, with the middle of a smooth cutoff at 330 eV in the searches and then at 540 eV. HSE06, DD-PBE0 and HISS are single points at those structures, at 510 eV. DD-PBE0 has 1/ε∞ = 0.259 of exact exchange, by the film's calculated ε∞, and HISS is a double range-separated hybrid. An even number of electrons was relaxed without spin, and then tested for a lower magnetic state in r²SCAN, but in the hybrids only at a peroxide's saddles with a narrow gap. \"HSE06, relaxed\" is no single point, but has each structure converged again in HSE06. At each charge DFT relaxed starting structures about the site. Where a first round of those gave a form of the wanted sort, with an even number of electrons, a learned potential proposed more. The lowest form of that sort was taken, which needn't be the lowest in the cell. Where hops were searched, it then settled, step by step, into any lower minimum that it reaches with its charge kept, either over less than 0.2 eV or, if that minimum is no hop away, by a way no higher than its lowest hop. The film wasn't annealed about it. At −2 the added O is an oxide ion like the rest, and is taken to be the one that is left over when all O are matched to the perfect film's sites by the least movement. At 0 two O are bonded, as a peroxide. The first starts lay within about 3.5 Å of the chosen O, and were followed wherever they relaxed to. The charge −1, which has one hole within 4.2 Å of the added O, was searched from their forms. A single hole counts as trapped if two atoms have at least 0.45 of its spin in r²SCAN, by Hirshfeld's moments. r²SCAN tends to spread a hole, and to distort the film too little about it. It may find none where a hybrid would, and the hybrids' single points may bind one too weakly. That, or a missed form, would make the correlation energy U too low. So a hole was also relaxed in HSE06 directly, with the metals pushed back from one O near the defect, and the spin set there. It began from r²SCAN's lowest minimum, or from the form with no hole, and r²SCAN's starts may include its result. In \"HSE06, relaxed\", levels and comparisons between sites take the lower of the two forms, unless that hole went over 4.2 Å away. Where it's over 0.1 eV the lower, those comparisons leave out the other methods' values that involve this charge, as a film's means always do. They leave out those values in every method where HSE06's hole didn't stay at the defect, and r²SCAN's lies over 0.2 eV above one that spread or went elsewhere. A hop moves the defect by over 1.5 Å, or changes which anions are bonded to each other. It keeps its charge all the way, and in r²SCAN has a barrier back of at least 0.15 eV. Ways on which the charge leaves for a band weren't aimed at, and don't count. An oxide ion often moves by pushing on the next, so any O within 3 Å of it may make that move. But where the spare's own place moves no more than 1.5 Å, it's called a rearrangement, and isn't ranked among the ion's hops. A peroxide's paths were searched without spin, so a lower one on which its two holes part would be missed. A hop's barrier is r²SCAN's highest saddle over the start, with no zero-point energy or correction for images. Where it has several, those within 0.1 eV of that one were tested too, and some lower ones, as where its prefactor is large. So was every saddle at which a peroxide's bond is over 1.6 Å long, or shared with a third O, as the hybrids raise those. Its rate adds the waiting time over any of them that lengthens the wait by a quarter or more in some method. An untested one may still be the slowest. A rate is along that one way, and counts no time in any minimum but the start. A hop's end may fall further. A single hop may be undone, so these aren't the activation energies of diffusion. Climbing-image nudged elastic bands (NEBs) ran towards the likeliest neighbouring minima. A saddle was sought at each hump, and any that converged was relaxed down both sides, until saddles, or NEBs with no hump, joined the two ends, or a few rounds had run. The lowest hops found are given, with each sort of end in turn. Rates are from harmonic transition-state theory with quantum modes and no thermal expansion, times Skodje and Truhlar's tunnelling factor for a parabolic barrier. A prefactor is one saddle's rate divided by exp(−barrier/kT), so it includes the zero-point energy, which the barrier leaves out. Every method's rate has r²SCAN's prefactor, in which any other mode within 15 cm⁻¹ of zero counts as 15. The modes are the whole cell's, at the lower cutoff. Structures and charges are r²SCAN's. A way that was still unjoined after a few rounds of NEBs was dropped, unless those put it under every joined hop, in which case more were run. In, Ga and Zn count as bonded to O, F or N within 2.65, 2.35 and 2.5 Å, and to Cl within 0.35 more. Two anions are bonded within 2.1 Å, or 2.3 with Cl. A metal's count of O leaves out an added O₂. Its bond to O is broken or made if it passes that length by 0.15 Å on both sides.", "film's_making": "The film is modelled by 8 cubic, periodic and stoichiometric cells of 180 atoms, with no surface and no hydrogen of their own. A learned potential cooled each from a melt, at 10 K/ps from 1,900 to 700 K, at no pressure. r²SCAN relaxed the cells to zero pressure, though a cube keeps a shear stress of about 1 GPa, and aged them: it put a vacancy (neutral, and +2) or a proton at each O, or a hydride beside each metal atom, relaxed, undid that and relaxed again, and kept any form that was over 0.04 eV lower with no O–O or metal–metal bond. A wider search can still find lower ones. A sputtered or ALD film isn't made so, and its structure may differ.", "known_errors": "At 14 sites of seven such defects in two compositions, r²SCAN's search was repeated with about twice the starts and paths. Two, of F and Cl in an O's place, found lower starts and hadn't ended. Of the others' 14 lowest barriers, eight stayed within 0.05 eV, and six fell, by 3 to 23%, so a lower hop is often missed. Converged again in cells four times as large, in r²SCAN at the lower cutoff, 13 barriers moved by 0.06 eV (root mean square; 4% of their mean), and one of them by about 20%. Another, which moves 26 atoms, didn't converge there. At the same structures, 94 r²SCAN barriers, none of them O₂'s, differed in VASP by 0.05 eV (root mean square; 4% of their mean), and the oxide ion's by 9%. Against the RPA at the same structures, 131 barriers of F, Cl, N₂ and the oxide ion differed by 8% in r²SCAN, 4% in HSE06, 5% in DD-PBE0 and 14% in HISS (root mean squares, over their mean of 1.3 eV). But 31 of a peroxide were on average 5% under the RPA's in r²SCAN, and 28% over it in HSE06, 33% in DD-PBE0 and 55% in HISS. These defects' prefactors weren't tested, and nor was the harmonic approximation.", "lab_check": "We know of no measured barrier or rate that is surely this defect's, so these values are unchecked.", "cell": {"atoms": "In48 Ga24 O108", "side_Å": 13.21, "film's_density_g/cm³": 6.44}, "site": "cell 7, site 164, an O that was chosen at random, apart from its cell's others", "charges": [{"charge": "−2", "start": {"it_is": "an oxide ion", "its_anions": [{"atom": "O", "its_metals_(and_how_many_O_each_has)": "Ga at 1.82 Å (4 O), In at 2.09 Å (6 O), In at 2.12 Å (5 O)", "Bader_charge_e": -1.3}]}, "other_charges'_lowest_forms,_with_electrons_at_the_conduction_edge": {"0": {"away_Å": 6.7, "over_this_start,_with_that_move_but_no_barrier_eV": {"r²SCAN": 1.35, "HSE06": 1.76, "DD-PBE0": 2.46, "HISS": 2.93, "HSE06, relaxed": 1.86}}, "−1": {"away_Å": 0.1, "over_this_start,_with_that_move_but_no_barrier_eV": {"r²SCAN": 0.96, "HSE06": 1.37, "DD-PBE0": 1.72, "HISS": 1.97, "HSE06, relaxed": 1.41}}}, "search": "22 relaxations at neighbouring places, 20 NEBs and 23 saddles, some of which may be the same", "hops": [{"hop": "the spare oxide ion moves on", "the_spare's_place_moves,_whichever_O_takes_it,_by_Å": 4.59, "saddles_on_the_way": 3, "film's_change": {"furthest_move": "O by 2.41 Å", "move_over_0.5_Å": "10 O, 3 Ga and 2 In", "bonds_broken": "8 In–O and 3 Ga–O", "bonds_made": "7 In–O and 6 Ga–O"}, "saddle": {"its_unstable_mode_moves_most": "O", "moving_O's_metals": "Ga at 1.79 Å (4 O), Ga at 1.81 Å (4 O), In at 2.35 Å (6 O)", "atoms_within_3.5_Å_of_the_moving_O_xyz": "O 0.00 0.00 0.00; Ga 0.76 0.51 1.54; Ga 0.19 -1.69 -0.62; In -1.57 0.92 -1.50; O -0.78 -0.95 -2.10; Ga 1.87 1.41 -1.00; O 0.24 2.19 -1.38; O 2.41 0.92 0.73; O 0.13 -2.60 1.06; O -2.49 1.36 0.39; O 0.03 2.17 1.96; O -1.13 -0.43 2.69; O 1.86 -2.44 -1.00; O 2.51 0.07 -2.07; O 1.58 -0.24 3.01; Ga -1.72 2.59 1.52", "imaginary_wavenumber_cm⁻¹": 52}, "end": {"it_is": "an oxide ion", "its_anions": [{"atom": "O", "its_metals_(and_how_many_O_each_has)": "Ga at 2.00 Å (5 O), Ga at 2.02 Å (5 O), In at 2.22 Å (6 O), In at 2.26 Å (6 O)", "Bader_charge_e": -1.3}]}, "end_over_the_start_eV": {"r²SCAN": -0.22, "HSE06": 0.03, "DD-PBE0": 0.05, "HISS": 0.42}, "barrier_eV": {"r²SCAN": 0.62, "HSE06": 0.87, "DD-PBE0": 0.89, "HISS": 1.26, "HSE06, relaxed": 0.86}, "barrier's_range_across_methods": {"eV": 0.64, "percent_of_their_mean": 71}, "repeats": [{"method": "Exact exchange with RPA correlation in our DFT code, on r²SCAN's orbitals, with a screening cutoff of 200 eV and at the same k-point and structures. The program warns of so coarse a mesh, but in one InGaZnO₄ cell a 2×2×2 one moved a level and two barriers of vacancies or H by under 0.01 eV (about 1% of a barrier).", "barrier_eV": 0.85}], "zero-point_change_eV": -0.11, "other_saddles_that_slow_it": [{"over_r²SCAN's_highest_eV": {"r²SCAN": -0.01, "HSE06": 0.01, "DD-PBE0": 0.02, "HISS": 0.05}, "imaginary_wavenumber_cm⁻¹": 44, "zero-point_change_eV": -0.12, "prefactor_THz": {"100 °C": 1200.0, "250 °C": 730.0, "400 °C": 580.0}}], "rates": {"100 °C": {"prefactor_THz": 370.0, "log10_of_the_rate_per_second": {"r²SCAN": 6.1, "HSE06": 2.7, "DD-PBE0": 2.4, "HISS": -2.8, "HSE06, relaxed": 2.8}, "range_in_decades": 8.9}, "250 °C": {"prefactor_THz": 230.0, "log10_of_the_rate_per_second": {"r²SCAN": 8.3, "HSE06": 5.9, "DD-PBE0": 5.7, "HISS": 2.0, "HSE06, relaxed": 5.9}, "range_in_decades": 6.4}, "400 °C": {"prefactor_THz": 190.0, "log10_of_the_rate_per_second": {"r²SCAN": 9.5, "HSE06": 7.6, "DD-PBE0": 7.5, "HISS": 4.6, "HSE06, relaxed": 7.7}, "range_in_decades": 4.9}}, "notes": ["At the end, relaxing in HSE06 led to another structure, with a move of 0.6 Å, so that has no value.", "Its rates count the other saddle given too, while the barrier and the prefactor beside them are those of r²SCAN's highest alone. A height over it is from single points at both saddles, as the search left them, with spin tested only at a narrow gap. Relaxed HSE06 takes HSE06's.", "Much of the cell rearranges on the way, so its barrier and prefactor may depend strongly on the cell's size."]}, {"hop": "the spare oxide ion moves on", "the_spare's_place_moves,_whichever_O_takes_it,_by_Å": 4.57, "saddles_on_the_way": 2, "film's_change": {"furthest_move": "O by 1.93 Å", "move_over_0.5_Å": "6 O, 1 Ga and 1 In", "bonds_broken": "6 In–O and 2 Ga–O", "bonds_made": "7 In–O and 3 Ga–O"}, "saddle": {"its_unstable_mode_moves_most": "O", "moving_O's_metals": "In at 2.00 Å (6 O), In at 2.02 Å (6 O), In at 2.14 Å (6 O)", "atoms_within_3.5_Å_of_the_moving_O_xyz": "O 0.00 0.00 0.00; In -0.21 1.88 -0.66; In -1.51 -1.35 -0.06; In 2.05 -0.58 -0.17; O 1.91 1.59 -0.26; O 0.80 -2.48 0.02; O -1.85 0.47 2.00; O -0.53 0.98 -2.89; O 1.74 -1.32 -2.21; O -2.83 -0.15 -1.35; O -1.16 -2.51 -1.83; O 0.36 3.07 1.31; O -1.58 -2.34 1.84; O -2.32 2.47 -0.16; Ga 0.91 -0.10 -3.32", "imaginary_wavenumber_cm⁻¹": 54}, "end": {"it_is": "an oxide ion", "its_anions": [{"atom": "O", "its_metals_(and_how_many_O_each_has)": "Ga at 1.92 Å (5 O), In at 2.08 Å (6 O), In at 2.17 Å (7 O), In at 2.23 Å (6 O)", "Bader_charge_e": -1.29}]}, "end_over_the_start_eV": {"r²SCAN": 0.26, "HSE06": 0.45, "DD-PBE0": 0.47, "HISS": 0.74, "HSE06, relaxed": 0.45}, "barrier_eV": {"r²SCAN": 0.8, "HSE06": 0.94, "DD-PBE0": 0.95, "HISS": 1.18, "HSE06, relaxed": 0.94}, "barrier's_range_across_methods": {"eV": 0.38, "percent_of_their_mean": 40}, "zero-point_change_eV": -0.07, "rates": {"100 °C": {"prefactor_THz": 100.0, "log10_of_the_rate_per_second": {"r²SCAN": 3.2, "HSE06": 1.3, "DD-PBE0": 1.1, "HISS": -1.9, "HSE06, relaxed": 1.3}, "range_in_decades": 5.1}, "250 °C": {"prefactor_THz": 78.0, "log10_of_the_rate_per_second": {"r²SCAN": 6.2, "HSE06": 4.8, "DD-PBE0": 4.7, "HISS": 2.5, "HSE06, relaxed": 4.8}, "range_in_decades": 3.7}, "400 °C": {"prefactor_THz": 70.0, "log10_of_the_rate_per_second": {"r²SCAN": 7.9, "HSE06": 6.8, "DD-PBE0": 6.7, "HISS": 5.0, "HSE06, relaxed": 6.8}, "range_in_decades": 2.9}}}], "barriers_of_the_other_hops_that_were_found,_in_r²SCAN_at_the_lower_cutoff_eV": [1.25, 1.4, 1.42], "notes": ["r²SCAN's search also met a minimum 0.24 eV under the start, with the defect 4.6 Å away and 19 of the atoms moved by over 0.5 Å. That may be a gain of the film's own."]}, {"charge": "0", "start": {"it_is": "a peroxide ion", "bonds": ["O–O at 1.469 Å"], "its_anions": [{"atom": "O", "its_metals_(and_how_many_O_each_has)": "Ga at 1.98 Å (5 O), In at 2.30 Å (5 O), In at 2.32 Å (6 O)", "Bader_charge_e": -0.74}, {"atom": "O", "its_metals_(and_how_many_O_each_has)": "Ga at 2.13 Å (5 O), In at 2.13 Å (6 O)", "Bader_charge_e": -0.68}]}, "other_charges'_lowest_forms,_with_electrons_at_the_conduction_edge": {"−1": {"away_Å": 6.7, "over_this_start,_with_that_move_but_no_barrier_eV": {"r²SCAN": -0.39, "HSE06": -0.39, "DD-PBE0": -0.74, "HISS": -0.96, "HSE06, relaxed": -0.45}}, "−2": {"away_Å": 6.7, "over_this_start,_with_that_move_but_no_barrier_eV": {"r²SCAN": -1.35, "HSE06": -1.76, "DD-PBE0": -2.46, "HISS": -2.93, "HSE06, relaxed": -1.86}}}, "search": "36 relaxations at neighbouring places, 20 NEBs and 23 saddles, some of which may be the same", "hops": [{"hop": "the O–O bond passes to another pair of O", "saddles_on_the_way": 2, "film's_change": {"furthest_move": "O by 2.31 Å", "move_over_0.5_Å": "2 O", "bonds_broken": "1 In–O and 1 Ga–O", "bonds_made": "3 In–O"}, "saddle": {"its_unstable_mode_moves_most": "O", "bonds": ["O–O at 1.899 Å", "O–O at 1.982 Å"], "its_anions": [{"atom": "O", "its_metals_(and_how_many_O_each_has)": "In at 2.06 Å (5 O), In at 2.15 Å (6 O), In at 2.21 Å (5 O)", "Bader_charge_e": -1.0}, {"atom": "O", "its_metals_(and_how_many_O_each_has)": "Ga at 1.88 Å (4 O), In at 2.18 Å (6 O), In at 2.21 Å (6 O)", "Bader_charge_e": -1.08}, {"atom": "O", "its_metals_(and_how_many_O_each_has)": "In at 2.06 Å (5 O), In at 2.37 Å (6 O)", "Bader_charge_e": -0.63}], "moving_O's_metals": "In at 2.06 Å (5 O), In at 2.37 Å (6 O)", "atoms_within_3.5_Å_of_the_moving_O_xyz": "O 0.00 0.00 0.00; O 1.85 0.41 0.07; O -1.89 -0.13 0.58; In 0.74 -0.06 1.92; In -1.65 1.35 -1.04; O -1.24 -0.05 -2.53; O 1.36 -2.46 0.83; O -0.44 1.64 2.40; O -0.12 2.81 -0.88; In 2.58 -1.41 -0.57; Ga -0.64 -1.70 -2.40; O -1.54 -2.51 -0.88; O 1.13 -2.07 -2.00; Ga -0.12 -3.23 0.11; In 2.18 2.27 -0.95; Ga -2.98 -1.56 0.03", "imaginary_wavenumber_cm⁻¹": 342}, "end": {"it_is": "a peroxide ion", "bonds": ["O–O at 1.543 Å"], "its_anions": [{"atom": "O", "its_metals_(and_how_many_O_each_has)": "In at 2.10 Å (6 O), In at 2.28 Å (7 O), In at 2.30 Å (6 O)", "Bader_charge_e": -0.75}, {"atom": "O", "its_metals_(and_how_many_O_each_has)": "In at 2.12 Å (6 O), In at 2.29 Å (7 O)", "Bader_charge_e": -0.69}]}, "end_over_the_start_eV": {"r²SCAN": 0.27, "HSE06": 0.29, "DD-PBE0": 0.29, "HISS": 0.28, "HSE06, relaxed": 0.27}, "barrier_eV": {"r²SCAN": 1.08, "HSE06": 1.39, "DD-PBE0": 1.41, "HISS": 1.61, "HSE06, relaxed": 1.39}, "barrier's_range_across_methods": {"eV": 0.53, "percent_of_their_mean": 38}, "repeats": [{"method": "Exact exchange with RPA correlation in our DFT code, on r²SCAN's orbitals, with a screening cutoff of 200 eV and at the same k-point and structures. The program warns of so coarse a mesh, but in one InGaZnO₄ cell a 2×2×2 one moved a level and two barriers of vacancies or H by under 0.01 eV (about 1% of a barrier).", "barrier_eV": 1.06}], "zero-point_change_eV": -0.02, "rates": {"100 °C": {"prefactor_THz": 13.0, "log10_of_the_rate_per_second": {"r²SCAN": -1.5, "HSE06": -5.7, "DD-PBE0": -6.0, "HISS": -8.6, "HSE06, relaxed": -5.6}, "range_in_decades": 7.1}, "250 °C": {"prefactor_THz": 12.0, "log10_of_the_rate_per_second": {"r²SCAN": 2.7, "HSE06": -0.3, "DD-PBE0": -0.5, "HISS": -2.4, "HSE06, relaxed": -0.3}, "range_in_decades": 5.1}, "400 °C": {"prefactor_THz": 12.0, "log10_of_the_rate_per_second": {"r²SCAN": 5.0, "HSE06": 2.7, "DD-PBE0": 2.5, "HISS": 1.0, "HSE06, relaxed": 2.7}, "range_in_decades": 4.0}}}], "barriers_of_the_other_hops_that_were_found,_in_r²SCAN_at_the_lower_cutoff_eV": [1.11, 1.27, 1.42, 1.44, 2.52], "notes": ["r²SCAN's search also met a minimum 0.26 eV under the start, with the defect 3.3 Å away and 5 of the atoms moved by over 0.5 Å.", "In r²SCAN, HSE06, DD-PBE0, HISS and relaxed HSE06, another charge's lowest form lies under the top of every hop that was found, so it may sooner change its charge in a film that has free electrons. Doing so in place may take more."]}], "note_on_the_runs": "A run of rough relaxations has up to four, with the time of all and the steps of the longest.", "run_times": ["rough r²SCAN relaxations of a search, in our DFT code, 15 runs (181 atoms): 301 to 2,759 s each on 4 vCPUs (AMD EPYC, Intel Xeon).", "rough r²SCAN bands, with their saddles and descents, in our DFT code, 40 runs (181 atoms): 219 to 9,276 s each on 4 vCPUs (AMD EPYC, Intel Xeon).", "r²SCAN saddle search and single point, in our DFT code, 3 runs (181 atoms): 273 to 1,017 s each on 8 vCPUs (AMD EPYC, Intel Xeon).", "single points in HSE06, DD-PBE0, HISS, with the search for lower states, in our DFT code, 6 runs (181 atoms): 41 to 61 s each on one H100.", "HSE06 saddle search and single point, in our DFT code, 3 runs (181 atoms): 43 to 46 s each on one H100.", "r²SCAN relaxation and single point, in our DFT code, 3 runs (181 atoms): 504 to 615 s each on 8 vCPUs (Intel Xeon).", "HSE06 relaxation and single point, in our DFT code, 3 runs (181 atoms): 27 to 29 s each on one H100.", "the whole cell's rough r²SCAN force constants, by finite differences, in our DFT code, 6 runs (181 atoms): 207 to 233 s each on one H100.", "single point with r²SCAN, then the RPA, in our DFT code, 4 runs (181 atoms): 325 to 334 s each on one H100.", "single points in r²SCAN, HSE06, DD-PBE0, HISS, with the search for lower states, in our DFT code, 2 runs (181 atoms): 44 to 51 s each on one H100."]}